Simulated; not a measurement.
{"series": "Adsorption of the metal carbonyls on α-cristobalite SiO₂(101) with 2.4 OSiMe₃ and 2.4 OH per nm²", "what_changes": "the metal", "about": "These values are gathered from the members' own records, and the series may have further members that aren't given here. A pair of members is compared in the methods that have both. The methods disagree on it if two put it in opposite orders, each by more than any stated margin, and it's otherwise too close to tell if one is within that margin. Signs are counted likewise. A percentage is null where the mean size is within the margin. Agreement between methods doesn't show that they're right.", "quantities": [{"quantity": "adsorption energy, in eV", "methods_and_checks": ["Plane-wave PAW DFT, with one adsorbate in a periodic slab's cell. A learned potential proposed the poses, r²SCAN+rVV10 relaxed the best, and the other functionals took its lowest structure, which they relaxed again on metals and left as it was elsewhere, so another form may be lower in them. Each value is for the lowest structure found in which the adsorbate stays whole, counted from the clean slab and the free adsorbate, and is negative for binding. A member that reacted in every start, or in effect in its lowest structure, is missing. Reactions weren't searched for and no barrier was calculated, so a member with no remark on a lower product may be only metastable too. Members can also differ in their cell, as each one's coverage shows, and unlike surfaces in their slab's thickness and in how fully they're ended."], "members": [{"member": "Cr(CO)6", "note": "0.6 per nm²; no bond to the surface, reaching below the outermost atoms; its class is unchecked against measurements", "r²SCAN+rVV10": -0.47, "rev-vdW-DF2": -0.38, "RPBE-D3": -0.48, "HSE06-D3": -0.5, "ωB97M-V": -0.5}, {"member": "Mo(CO)6", "note": "0.6 per nm²; no bond to the surface, reaching below the outermost atoms; its class is unchecked against measurements", "r²SCAN+rVV10": -0.5, "rev-vdW-DF2": -0.41, "RPBE-D3": -0.51, "HSE06-D3": -0.55, "ωB97M-V": -0.54}, {"member": "W(CO)6", "note": "0.6 per nm²; no bond to the surface, reaching below the outermost atoms; its class is unchecked against measurements", "r²SCAN+rVV10": -0.51, "rev-vdW-DF2": -0.41, "RPBE-D3": -0.52, "HSE06-D3": -0.57, "ωB97M-V": -0.55}], "agreement": {"margin": 0.05, "all methods": {"on_each_member's_sign": {"agree": 3, "disagree": 0}, "on_each_pair's_order": {"agree": 0, "disagree": 0, "too_close_to_tell": 3}}, "rev-vdW-DF2 against r²SCAN+rVV10": {"on_each_member's_sign": {"agree": 3, "disagree": 0}, "on_each_pair's_order": {"agree": 0, "disagree": 0, "too_close_to_tell": 3}, "mean_difference": 0.0933, "mean_absolute_difference_as_percent_of_the_mean_size": 18.9, "mean_absolute_difference_in_changes_between_members_as_percent_of_their_mean_size": null}, "RPBE-D3 against r²SCAN+rVV10": {"on_each_member's_sign": {"agree": 3, "disagree": 0}, "on_each_pair's_order": {"agree": 0, "disagree": 0, "too_close_to_tell": 3}, "mean_difference": -0.01, "mean_absolute_difference_as_percent_of_the_mean_size": 2.0, "mean_absolute_difference_in_changes_between_members_as_percent_of_their_mean_size": null}, "HSE06-D3 against r²SCAN+rVV10": {"on_each_member's_sign": {"agree": 3, "disagree": 0}, "on_each_pair's_order": {"agree": 0, "disagree": 0, "too_close_to_tell": 3}, "mean_difference": -0.0467, "mean_absolute_difference_as_percent_of_the_mean_size": 9.5, "mean_absolute_difference_in_changes_between_members_as_percent_of_their_mean_size": null}, "ωB97M-V against r²SCAN+rVV10": {"on_each_member's_sign": {"agree": 3, "disagree": 0}, "on_each_pair's_order": {"agree": 0, "disagree": 0, "too_close_to_tell": 3}, "mean_difference": -0.0367, "mean_absolute_difference_as_percent_of_the_mean_size": 7.4, "mean_absolute_difference_in_changes_between_members_as_percent_of_their_mean_size": null}}}]}